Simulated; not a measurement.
{"formula": "Pt6Cu5Sn", "space_group": "Cmmm", "property": "orbital make-up of the electronic states", "method": {"name": "r²SCAN, with Löwdin's projections of the states", "program": "our DFT code", "known_error": "In our tests on 61 crystals, our DFT code and VASP agreed within 0.05 eV on a centre and 1 point on a share nine times in ten, but another choice of orbitals often changes a share by 10 to 60% of itself, and typically moves a centre by 0.1 eV, or by 0.3 for an early metal's d and 0.7 for a metal's p."}, "notes": ["Our DFT code projects the states on free atoms' orbitals, made orthogonal by Löwdin's method, and our own script averages over energy, so counts and shares are approximate.", "A shell's centre is the mean energy of the middle 80% of its filled states, over all its element's atoms, and its marks are the means around their 10% and 90% points. Its count includes its share of the bonds, so a formally empty shell has one too.", "Energies are from the Fermi level, and states are counted down to −12 eV, or −17 for Sn 5s and Sn 5p. A shell may have gaps between its marks, so its centre is a mean and needn't be a level. Weight in a distant band can pull a mark far out, and the centre too.", "Densities of states are of both spins, and are converged to about 5%, except beside narrow peaks and in dips. Those at the Fermi level are averaged over about 0.1 eV, so beside a steep edge they take in its tail.", "The rest of the states lies in shells that aren't named, such as most elements' outer s, or in no orbital, as between the atoms. Most metals' empty p shells aren't projected on, so their neighbours' counts and shares take in part of that weight.", "These states are calculated without spin–orbit coupling, which would split Pt 5d and Sn 5p."], "values": {"filled_shells": {"Pt 5d": {"electrons_per_atom": 9.1, "centre_eV": -3.17, "lower_mark_eV": -5.5, "upper_mark_eV": -0.8}, "Cu 3d": {"electrons_per_atom": 9.7, "centre_eV": -2.37, "lower_mark_eV": -4.2, "upper_mark_eV": -1.0}, "Sn 5s": {"electrons_per_atom": 1.4, "centre_eV": -8.66, "lower_mark_eV": -10.6, "upper_mark_eV": -2.1}, "Sn 5p": {"electrons_per_atom": 2.7, "centre_eV": -4.98, "lower_mark_eV": -7.4, "upper_mark_eV": -1.5}}, "states_at_the_fermi_level_per_eV_per_atom": 0.42, "mean_states_per_eV_per_atom_in_ranges_from_the_fermi_level": {"−1.5 to 0 eV": 1.36, "−0.3 to 0 eV": 0.46, "0 to 0.3 eV": 0.33, "0 to 1.5 eV": 0.26}, "shares_at_the_fermi_level_percent": {"Pt 5d": 47, "Cu 3d": 23, "Sn 5p": 5, "Sn 5s": 2, "the rest": 23}, "states_at_the_fermi_level_per_eV_per_atom_of_its_element": {"Pt 5d": 0.4, "Cu 3d": 0.23, "Sn 5s": 0.094, "Sn 5p": 0.26}}, "structure": {"cell": {"a": 3.987, "b": 11.906, "c": 7.131}, "sites": [["Pt", "4k", 0, 0, 0.2429], ["Pt", "8n", 0, 0.3315, 0.2421], ["Cu", "2b", 0.5, 0, 0], ["Cu", "4i", 0, 0.166, 0], ["Cu", "4j", 0, 0.1753, 0.5], ["Sn", "2c", 0.5, 0, 0.5]], "relaxed_in": "r²SCAN", "starting_structure": "a guess, made by putting other elements into a known structure and scaling its cell"}, "ground_state": {"method": "r²SCAN", "program": "our DFT code", "energy_above_hull_meV_per_atom": 0, "magnetic_order": "none"}, "notes_on_the_results": {"notes": ["Within 1.5 eV of the Fermi level the density of states, per eV and atom and averaged over about 0.1 eV, is highest (2.34) at the lower end of that range. Within 1.5 eV of the Fermi level it is lowest (0.21) at +1.10 eV."]}, "run_times": {"this_property": ["Our DFT code, r²SCAN single point with density of states (12 atoms, 405 k-points, 2,601-point k-mesh for the density of states): 51 s on 16 vCPUs (Intel Xeon)."]}}